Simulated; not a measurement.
{"material": "P-4m2 AlInAs₂(001) [zincblende (100)] on P4/nmm BiOF(001)", "family": "junctions of semiconductors and insulators", "design": {"substrate": "BiOF", "film": "AlInAs2", "fit": 1}, "method": "One abrupt interface between two stoichiometric slabs in vacuum, at 0 K, with the film strained to the substrate. Indices are on the axes of each space group's standard setting. Each crystal was relaxed beforehand in r²SCAN+rVV10 in VASP. The learned potential PET-MAD ranked its faces and endings, and with D3 chose the arrangement, and but for magnetic metals and some other magnets set the film's thinning and inner displacements and each slab's far face, which DFT holds as they are. r²SCAN+rVV10 in our DFT code (PAW, 480 eV, dipole correction) relaxed up to 6 Å on each side of the interface, and the same atoms of each slab alone, for up to three pairs of endings. The values are those of the pair with the highest work of separation less the cost of its two cuts, which is the potential's less what the bare slabs gain in DFT. Band edges are those of the unstrained bulk crystals in HSE06, plus any spin–orbit shift, lined up by the atoms' potentials in each slab's middle, and followed to the interface along any field there. The spin–orbit shifts of BiOF are HSE06's own, on that build. They're how far the whole zone's edges move, against the mean potential, when the coupling is turned on. The spin–orbit shifts of AlInAs₂ are from r²SCAN in VASP.", "check_against_measurements": {"summary": "The valence offsets were compared with published measurements on 103 pairs, whatever face was measured, and the conduction offsets on 40, many of them derived from measured gaps. They were 0.91 and 0.93 eV off (root mean square). Half of the valence offsets were within 0.38 eV, but 19 missed by over 1 eV, and the worst by 3.9 eV. Sorted afterwards, those with a face that is said to be made neutral by a partly filled plane, or with a warning of a field, did no better than predicting no change, and those with a gap of over 6 eV were about 1.2 eV off. The work and the dipole are unchecked. About a fifth of the library was added after this comparison: most of its magnets, ordered alloys and semimetals, every crystal of over 24 atoms, and those with Pr, Nd or a noble gas.", "properties": {"valence offset": {"bar": "missed, with a mean error in a change of 0.92 eV, against a bar of 0.35 and 1.76 for predicting no change", "least_change_taken_as_resolved": "0.95 eV"}, "conduction offset": {"bar": "missed, with a mean error in a change of 0.70 eV, against a bar of 0.35 and 1.42 for predicting no change", "least_change_taken_as_resolved": "0.95 eV"}}}, "warnings": ["Under this face, AlInAs₂'s ordered cell has planes with unlike shares of In and Al, where a random alloy's are alike. So its bare levels and the values belong to this ordering and ending, and needn't be the alloy's.", "AlInAs₂ is a small ordered cell, which stands for a crystal whose mixed atoms are usually disordered. Its gap and band edges may differ from a random one's by a few tenths of an eV.", "Nothing tests how far the two crystals would react in time, or whether this interface could be grown. Other faces, endings or oxygen contents can give very different values."], "caution": "Some of these results are doubtful; see the notes after them.", "substrate": {"formula": "BiOF", "space_group": "P4/nmm", "lattice_lengths_A": [3.729, 3.729, 6.179], "face": "(001)", "cells_in_the_ending": 1, "outer_planes_before_relaxing": "F, Bi at 0.8 Å, O₂ at 2.1 Å", "on_the_relaxed_bare_face": "each element's outermost atom lies at a depth of 0.0 Å for F, 0.8 Å for Bi and 2.1 Å for O", "hse06_gap_eV": 4.09, "r2scan_rvv10_gap_without_spin_orbit_coupling_eV": 3.78, "spin_orbit_coupling_included": true, "bare_ionisation_energy_eV": 7.48, "bare_electron_affinity_eV": 3.39}, "film": {"formula": "AlInAs2", "space_group": "P-4m2", "lattice_lengths_A": [4.14, 4.14, 5.898], "face": "(001)", "cells_in_the_ending": 2, "outer_planes_before_relaxing": "In, As₂ at 1.6 Å, Al₂ at 2.9 Å", "on_the_relaxed_bare_face": "each element's outermost atom lies at a depth of 0.0 Å for In, 0.3 Å for As and 1.7 Å for Al", "note": "The lattice lengths are the unstrained crystal's, and the bare levels the strained film's.", "hse06_gap_eV": 1.4, "r2scan_rvv10_gap_without_spin_orbit_coupling_eV": 1.22, "spin_orbit_coupling_included": true, "bare_ionisation_energy_eV": 4.96, "bare_electron_affinity_eV": 3.57}, "fit": "4 cells of AlInAs₂(001) on 5 of BiOF(001), with [010] along [120], in 69.5 Å² and 154 atoms; the film is strained by +0.7% and +0.7% in the plane and −0.8% along its normal", "values": {"valence_offset_eV": 3.28, "conduction_offset_eV": 0.59, "work_of_separation_J_per_m2": 0.46, "shortest_distance_across_A": 2.36, "interface_dipole_eV": 0.76, "alignment": "staggered (type II), with the lower conduction edge in BiOF and the higher valence edge in AlInAs₂"}, "standard_errors": {}, "definitions": {"valence_offset_eV": "The film's valence edge less the substrate's.", "conduction_offset_eV": "The film's conduction edge less the substrate's.", "work_of_separation_J_per_m2": "The energy to part the interface into two relaxed slabs, with the film still strained.", "shortest_distance_across_A": "The shortest distance between an atom of the substrate and one of the film.", "interface_dipole_eV": "How far joining raises the film's levels against the substrate's, from where a common vacuum level puts them."}, "search": ["the learned potential PET-MAD, with D3's dispersion, relaxed 32 placings, and has a work of separation of 0.48 J/m² for this one", "BiOF ends, before relaxing and in one cell of its face, in F, Bi at 0.8 Å, O₂ at 2.1 Å", "AlInAs₂(001) is made neutral by a partly filled outer plane, and ends, before relaxing and in 2 cells of its face, in In, As₂ at 1.6 Å, Al₂ at 2.9 Å", "AlInAs₂'s indices are on its ordered cell's axes, and its (001) is the (100) face of its parent zincblende"], "other_endings": [], "bonding": "shortest distance across 2.36 Å (In–F, the film's atom first); contacts within 1.17 times their covalent radii and 0.7 Å of both atoms' shortest: none", "structure": {"cell_A": [[3.729, 7.458, 0.0], [-7.458, 3.729, 0.0], [0.0, 0.0, 53.76]], "symbols": "F Bi O O Bi F F Bi O O Bi F F Bi O O Bi F F Bi O O Bi F F Bi O O Bi F F Bi O O Bi F F Bi O O Bi F F Bi O O Bi F F Bi O O Bi F F Bi O O Bi F F Bi O O Bi F F Bi O O Bi F F Bi O O Bi F F Bi O O Bi F F Bi O O Bi F In As As Al Al As As In In As As Al Al As As In In As As Al Al As As In In As As Al Al As As In In As As Al Al As As In In As As Al Al As As In In As As Al Al As As In In As As Al Al As As In", "substrate_atoms": 90, "positions_from_the_learned_potential_A": [[-1.73, 3.9, 6.9], [-3.83, 5.47, 7.72], [-3.74, 3.71, 9.03], [-1.88, 5.58, 9.03], [-1.91, 3.67, 10.32], [-3.68, 5.67, 11.19], [-1.86, 3.73, 13.07], [-3.73, 5.59, 13.92], [-3.73, 3.73, 15.22], [-1.86, 5.59, 15.22], [-1.86, 3.73, 16.52], [-3.73, 5.59, 17.37], [-1.85, 3.65, 19.32], [-3.85, 5.61, 20.15], [-3.74, 3.74, 21.58], [-1.89, 5.61, 21.39], [-1.84, 3.76, 22.74], [-3.32, 5.94, 23.75], [-1.73, 7.63, 6.9], [-3.83, 9.2, 7.72], [-3.74, 7.44, 9.03], [-1.88, 9.3, 9.03], [-1.91, 7.4, 10.32], [-3.68, 9.4, 11.19], [-1.86, 7.46, 13.07], [-3.73, 9.32, 13.92], [-3.73, 7.46, 15.22], [-1.86, 9.32, 15.22], [-1.86, 7.46, 16.52], [-3.73, 9.32, 17.37], [-2.09, 7.49, 19.29], [-3.64, 9.26, 20.1], [-3.72, 7.47, 21.47], [-1.85, 9.35, 21.45], [-1.78, 7.41, 22.68], [-4.04, 9.39, 23.41], [-5.46, 3.9, 6.9], [-0.1, 1.75, 7.72], [3.71, 7.44, 9.03], [-5.61, 5.58, 9.03], [-5.64, 3.67, 10.32], [0.05, 1.94, 11.19], [-5.59, 3.73, 13.07], [0.0, 1.86, 13.92], [0.0, 0.0, 15.22], [-5.59, 5.59, 15.22], [-5.59, 3.73, 16.52], [0.0, 1.86, 17.37], [-5.57, 3.83, 19.33], [-0.05, 1.82, 20.1], [-3.73, 11.18, 21.41], [-5.61, 5.6, 21.58], [-5.7, 3.71, 22.77], [-0.24, 1.33, 23.83], [-5.46, 7.63, 6.9], [-0.1, 5.47, 7.72], [-0.02, 3.71, 9.03], [1.84, 5.58, 9.03], [1.82, 3.67, 10.32], [0.05, 5.67, 11.19], [1.86, 3.73, 13.07], [-0.0, 5.59, 13.92], [0.0, 3.73, 15.22], [1.86, 5.59, 15.22], [1.86, 3.73, 16.52], [-0.0, 5.59, 17.37], [-5.43, 7.29, 19.31], [-0.08, 5.57, 20.1], [0.01, 3.72, 21.4], [1.84, 5.56, 21.26], [1.84, 3.87, 22.67], [-0.02, 5.64, 23.28], [2.0, 7.63, 6.9], [-0.1, 9.2, 7.72], [-0.02, 7.44, 9.03], [-1.88, 1.85, 9.03], [1.82, 7.4, 10.32], [-3.68, 1.94, 11.19], [1.86, 7.46, 13.07], [-3.73, 1.86, 13.92], [0.0, 7.46, 15.22], [-1.86, 1.86, 15.22], [1.86, 7.46, 16.52], [-3.73, 1.86, 17.37], [1.94, 7.75, 19.27], [-3.66, 1.95, 20.14], [-0.01, 7.48, 21.27], [-1.85, 1.9, 21.45], [1.86, 7.36, 22.69], [-3.12, 1.95, 23.92], [-5.46, 3.21, 46.86], [-0.21, 0.59, 46.66], [-3.25, 2.11, 46.66], [-0.8, 7.87, 45.25], [2.93, 6.02, 45.24], [1.06, 6.93, 43.88], [-0.79, 3.23, 43.88], [-5.46, 3.22, 42.3], [-1.73, 1.35, 42.3], [0.13, 0.42, 40.71], [-3.6, 2.28, 40.71], [-0.8, 7.88, 39.37], [2.93, 6.01, 39.37], [1.06, 6.94, 38.03], [-0.8, 3.22, 38.03], [-5.46, 3.22, 36.45], [-1.73, 1.35, 36.45], [0.13, 0.42, 34.86], [-3.6, 2.28, 34.86], [-0.8, 7.88, 33.52], [2.93, 6.01, 33.52], [1.06, 6.94, 32.18], [-0.8, 3.22, 32.18], [-5.46, 3.22, 30.59], [-1.73, 1.35, 30.59], [0.11, 0.42, 29.02], [-3.6, 2.24, 29.03], [-0.74, 7.84, 27.61], [2.98, 6.02, 27.6], [1.01, 6.68, 26.21], [-0.66, 3.68, 26.33], [-1.74, 1.5, 25.71], [0.13, 5.07, 46.86], [-2.08, 6.19, 46.66], [-5.11, 7.71, 46.66], [1.07, 2.28, 45.25], [-2.66, 4.15, 45.24], [-4.53, 5.07, 43.88], [-2.66, 8.82, 43.88], [0.13, 5.08, 42.3], [-3.6, 6.94, 42.3], [-1.73, 6.01, 40.71], [1.99, 4.15, 40.71], [1.06, 2.28, 39.37], [-2.67, 4.15, 39.37], [-4.53, 5.08, 38.03], [-2.67, 8.81, 38.03], [0.13, 5.08, 36.45], [-3.6, 6.94, 36.45], [-1.73, 6.01, 34.86], [1.99, 4.15, 34.86], [1.06, 2.28, 33.52], [-2.67, 4.15, 33.52], [-4.53, 5.08, 32.18], [-2.67, 8.81, 32.18], [0.13, 5.08, 30.59], [-3.6, 6.94, 30.59], [-1.74, 6.03, 29.02], [2.03, 4.17, 29.01], [1.0, 2.33, 27.71], [-2.7, 4.14, 27.73], [-4.82, 4.66, 26.41], [-2.47, 9.01, 26.19], [-3.58, 6.76, 25.93]], "relaxed_positions_A": [[-1.73, 3.9, 6.9], [-3.83, 5.47, 7.72], [-3.74, 3.71, 9.03], [-1.88, 5.58, 9.03], [-1.91, 3.67, 10.32], [-3.68, 5.67, 11.19], [-1.86, 3.73, 13.07], [-3.73, 5.59, 13.92], [-3.73, 3.73, 15.22], [-1.86, 5.59, 15.22], [-1.86, 3.73, 16.52], [-3.73, 5.59, 17.37], [-1.88, 3.72, 19.28], [-3.81, 5.6, 20.15], [-3.74, 3.75, 21.55], [-1.88, 5.61, 21.37], [-1.84, 3.75, 22.74], [-3.3, 5.89, 23.67], [-1.73, 7.63, 6.9], [-3.83, 9.2, 7.72], [-3.74, 7.44, 9.03], [-1.88, 9.3, 9.03], [-1.91, 7.4, 10.32], [-3.68, 9.4, 11.19], [-1.86, 7.46, 13.07], [-3.73, 9.32, 13.92], [-3.73, 7.46, 15.22], [-1.86, 9.32, 15.22], [-1.86, 7.46, 16.52], [-3.73, 9.32, 17.37], [-2.04, 7.46, 19.25], [-3.66, 9.29, 20.09], [-3.72, 7.46, 21.44], [-1.85, 9.35, 21.43], [-1.79, 7.41, 22.67], [-4.02, 9.38, 23.37], [-5.46, 3.9, 6.9], [-0.1, 1.75, 7.72], [3.71, 7.44, 9.03], [-5.61, 5.58, 9.03], [-5.64, 3.67, 10.32], [0.05, 1.94, 11.19], [-5.59, 3.73, 13.07], [0.0, 1.86, 13.92], [0.0, 0.0, 15.22], [-5.59, 5.59, 15.22], [-5.59, 3.73, 16.52], [0.0, 1.86, 17.37], [-5.58, 3.79, 19.29], [-0.02, 1.83, 20.12], [-3.73, 11.17, 21.39], [-5.61, 5.59, 21.55], [-5.7, 3.71, 22.76], [-0.24, 1.37, 23.73], [-5.46, 7.63, 6.9], [-0.1, 5.47, 7.72], [-0.02, 3.71, 9.03], [1.84, 5.58, 9.03], [1.82, 3.67, 10.32], [0.05, 5.67, 11.19], [1.86, 3.73, 13.07], [0.0, 5.59, 13.92], [0.0, 3.73, 15.22], [1.86, 5.59, 15.22], [1.86, 3.73, 16.52], [0.0, 5.59, 17.37], [-5.47, 7.31, 19.27], [-0.06, 5.58, 20.09], [0.0, 3.72, 21.39], [1.85, 5.55, 21.26], [1.85, 3.85, 22.66], [-0.03, 5.64, 23.28], [2.0, 7.63, 6.9], [-0.1, 9.2, 7.72], [-0.02, 7.44, 9.03], [-1.88, 1.85, 9.03], [1.82, 7.4, 10.32], [-3.68, 1.94, 11.19], [1.86, 7.46, 13.07], [-3.73, 1.86, 13.92], [0.0, 7.46, 15.22], [-1.86, 1.86, 15.22], [1.86, 7.46, 16.52], [-3.73, 1.86, 17.37], [1.95, 7.63, 19.23], [-3.68, 1.94, 20.14], [-0.01, 7.48, 21.27], [-1.85, 1.89, 21.42], [1.85, 7.37, 22.68], [-3.16, 1.91, 23.83], [-5.46, 3.2, 46.84], [-0.21, 0.58, 46.64], [-3.25, 2.11, 46.64], [-0.79, 7.87, 45.23], [2.94, 6.01, 45.23], [1.06, 6.92, 43.87], [-0.79, 3.22, 43.87], [-5.46, 3.21, 42.28], [-1.73, 1.34, 42.28], [0.13, 0.41, 40.69], [-3.6, 2.28, 40.69], [-0.8, 7.87, 39.35], [2.93, 6.01, 39.35], [1.07, 6.94, 38.02], [-0.8, 3.21, 38.02], [-5.46, 3.21, 36.43], [-1.73, 1.34, 36.43], [0.13, 0.41, 34.84], [-3.6, 2.28, 34.84], [-0.8, 7.87, 33.5], [2.93, 6.01, 33.5], [1.07, 6.94, 32.17], [-0.8, 3.21, 32.17], [-5.46, 3.21, 30.58], [-1.73, 1.34, 30.58], [0.11, 0.41, 29.0], [-3.59, 2.25, 29.0], [-0.74, 7.84, 27.6], [2.97, 6.01, 27.58], [1.0, 6.65, 26.16], [-0.65, 3.66, 26.25], [-1.76, 1.48, 25.68], [0.13, 5.07, 46.84], [-2.07, 6.18, 46.64], [-5.11, 7.7, 46.64], [1.07, 2.27, 45.23], [-2.66, 4.14, 45.23], [-4.53, 5.06, 43.87], [-2.65, 8.81, 43.87], [0.13, 5.07, 42.28], [-3.6, 6.94, 42.28], [-1.73, 6.01, 40.69], [2.0, 4.14, 40.69], [1.07, 2.28, 39.35], [-2.66, 4.14, 39.35], [-4.53, 5.07, 38.02], [-2.66, 8.8, 38.02], [0.13, 5.07, 36.43], [-3.6, 6.94, 36.43], [-1.73, 6.01, 34.84], [2.0, 4.14, 34.84], [1.07, 2.28, 33.5], [-2.66, 4.14, 33.5], [-4.53, 5.07, 32.17], [-2.66, 8.8, 32.17], [0.13, 5.07, 30.58], [-3.6, 6.94, 30.58], [-1.74, 6.02, 28.99], [2.03, 4.15, 28.98], [1.01, 2.3, 27.66], [-2.69, 4.13, 27.67], [-4.81, 4.65, 26.29], [-2.45, 9.03, 26.15], [-3.57, 6.78, 25.88]], "largest_force_eV_per_A": 0.082}, "notes_on_the_results": {"warnings": ["AlInAs₂'s bare levels, and so the dipole, are those of its partly filled plane, and may be far from a real surface's. So may the line-up, where the crystals hardly bond.", "The comparison with measurements had no search of the whole zone, and took every spin–orbit shift from r²SCAN, so it doesn't test how the edges of BiOF are found here."]}, "run_times": ["structure search with the learned potential PET-MAD and D3 (154 atoms): 410 s on 16 vCPUs (AMD EPYC).", "r²SCAN+rVV10 potentials and edges of a bulk crystal in our DFT code, 2 runs (4 to 6 atoms): 4 s each on 16 vCPUs (AMD EPYC).", "HSE06 band edges of a bulk crystal in our DFT code, 2 runs (4 to 6 atoms): 6 to 7 s each on 16 vCPUs (AMD EPYC).", "r²SCAN+rVV10 relaxation of a slab in our DFT code, 3 runs (64 to 154 atoms): 44 to 530 s each on 16 vCPUs (AMD EPYC).", "r²SCAN+rVV10 single point of a slab in our DFT code, 3 runs (64 to 154 atoms): 61 to 419 s each on 16 vCPUs (AMD EPYC).", "HSE06 band edges of BiOF, at listed points and over the zone, in our DFT code (6 atoms): 12 s on 16 vCPUs (AMD EPYC).", "HSE06 band edges of BiOF over the zone, without and with spin–orbit coupling, each started from r²SCAN, in our DFT code (6 atoms): 38 s on 16 vCPUs (Intel Xeon).", "HSE06 band edges of AlInAs₂, at listed points and over the zone, in our DFT code (4 atoms): 10 s on 16 vCPUs (AMD EPYC)."]}